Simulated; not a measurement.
{"material": "P4₂/mnm SnO₂(101) on R-3m Sr₃V₂O₈(0001)", "family": "junctions of semiconductors and insulators", "design": {"substrate": "Sr3V2O8", "film": "SnO2", "fit": 1}, "method": "One abrupt interface between two stoichiometric slabs in vacuum, at 0 K, with the film strained to the substrate. Indices are on the axes of each space group's standard setting. Each crystal was relaxed beforehand in r²SCAN+rVV10 in VASP. The learned potential PET-MAD ranked its faces and endings, and with D3 chose the arrangement, and but for magnetic metals and some other magnets set the film's thinning and inner displacements and each slab's far face, which DFT holds as they are. r²SCAN+rVV10 in our DFT code (PAW, 480 eV, dipole correction) relaxed up to 6 Å on each side of the interface, and the same atoms of each slab alone, for up to three pairs of endings. The values are those of the pair with the highest work of separation less the cost of its two cuts, which is the potential's less what the bare slabs gain in DFT. Band edges are those of the unstrained bulk crystals in HSE06, plus any spin–orbit shift from r²SCAN in VASP, lined up by the atoms' potentials in each slab's middle, and followed to the interface along any field there.", "check_against_measurements": {"summary": "The valence offsets were compared with published measurements on 103 pairs, whatever face was measured, and the conduction offsets on 40, many of them derived from measured gaps. They were 0.91 and 0.93 eV off (root mean square). Half of the valence offsets were within 0.38 eV, but 19 missed by over 1 eV, and the worst by 3.9 eV. Sorted afterwards, those with a face that is said to be made neutral by a partly filled plane, or with a warning of a field, did no better than predicting no change, and those with a gap of over 6 eV were about 1.2 eV off. The work and the dipole are unchecked. About a fifth of the library was added after this comparison: most of its magnets, ordered alloys and semimetals, every crystal of over 24 atoms, and those with Pr, Nd or a noble gas.", "properties": {"valence offset": {"bar": "missed, with a mean error in a change of 0.92 eV, against a bar of 0.35 and 1.76 for predicting no change", "least_change_taken_as_resolved": "0.95 eV"}, "conduction offset": {"bar": "missed, with a mean error in a change of 0.70 eV, against a bar of 0.35 and 1.42 for predicting no change", "least_change_taken_as_resolved": "0.95 eV"}}}, "known_limit": "Our DFT code often warns that a k-mesh, which is shifted off Γ, lacks the crystal's symmetry. For 107 bulk crystals with that warning, the HSE06 gaps were within 0.1 eV of VASP's. Its effect on the slabs is untested.", "warnings": ["Nothing tests how far the two crystals would react in time, or whether this interface could be grown. Other faces, endings or oxygen contents can give very different values."], "caution": "Some of these results are doubtful; see the notes after them.", "substrate": {"formula": "Sr3V2O8", "space_group": "R-3m", "lattice_lengths_A": [5.579, 5.579, 20.135], "face": "(0001)", "cells_in_the_ending": 1, "outer_planes_before_relaxing": "Sr, O₃ at 0.6 Å, V at 1.2 Å, SrO at 2.5 Å", "on_the_relaxed_bare_face": "each element's outermost atom lies at a depth of 0.0 Å for Sr, 0.3 Å for O and 1.0 Å for V", "hse06_gap_eV": 5.23, "r2scan_rvv10_gap_without_spin_orbit_coupling_eV": 4.06, "spin_orbit_coupling_included": true, "bare_ionisation_energy_eV": 5.34, "bare_electron_affinity_eV": 0.11}, "film": {"formula": "SnO2", "space_group": "P4_2/mnm", "lattice_lengths_A": [4.752, 4.752, 3.205], "face": "(101)", "cells_in_the_ending": 1, "outer_planes_before_relaxing": "O₂, Sn₂ at 0.8 Å, O₂ at 1.6 Å, O₂ at 2.7 Å", "on_the_relaxed_bare_face": "each element's outermost atom lies at a depth of 0.0 Å for O and 0.9 Å for Sn", "note": "The lattice lengths are the unstrained crystal's, and the bare levels the strained film's.", "hse06_gap_eV": 2.85, "r2scan_rvv10_gap_without_spin_orbit_coupling_eV": 1.75, "spin_orbit_coupling_included": true, "bare_ionisation_energy_eV": 8.68, "bare_electron_affinity_eV": 5.83}, "fit": "2 cells of SnO₂(101) on 2 of Sr₃V₂O₈(0001), with [10-1] along [1-210], in 53.9 Å² and 162 atoms; the film is strained by +1.7% and −2.7% in the plane and +0.4% along its normal", "values": {"valence_offset_eV": 0.98, "conduction_offset_eV": -1.4, "work_of_separation_J_per_m2": 1.25, "shortest_distance_across_A": 2.09, "interface_dipole_eV": 4.33, "alignment": "straddling (type I), with the lower conduction edge in SnO₂ and the higher valence edge in SnO₂"}, "standard_errors": {}, "definitions": {"valence_offset_eV": "The film's valence edge less the substrate's.", "conduction_offset_eV": "The film's conduction edge less the substrate's.", "work_of_separation_J_per_m2": "The energy to part the interface into two relaxed slabs, with the film still strained.", "shortest_distance_across_A": "The shortest distance between an atom of the substrate and one of the film.", "interface_dipole_eV": "How far joining raises the film's levels against the substrate's, from where a common vacuum level puts them."}, "search": ["the learned potential PET-MAD, with D3's dispersion, relaxed 32 placings, and has a work of separation of 1.26 J/m² for this one", "Sr₃V₂O₈ ends, before relaxing and in one cell of its face, in Sr, O₃ at 0.6 Å, V at 1.2 Å, SrO at 2.5 Å", "SnO₂ ends, before relaxing and in one cell of its face, in O₂, Sn₂ at 0.8 Å, O₂ at 1.6 Å, O₂ at 2.7 Å"], "other_endings": [], "bonding": "shortest distance across 2.09 Å (Sn–O, the film's atom first); contacts within 1.17 times their covalent radii and 0.7 Å of both atoms' shortest: Sn–O 3.7 per nm² at 2.09–2.16 Å, O–Sr 7.4 per nm² at 2.39–2.65 Å", "structure": {"cell_A": [[5.579, 0.0, 0.0], [0.0, 9.663, 0.0], [0.0, 0.0, 51.2]], "symbols": "Sr O O O V O Sr O V O O O Sr Sr O O O V O Sr O V O O O Sr Sr O O O V O Sr O V O O O Sr Sr O O O V O Sr O V O O O Sr Sr O O O V O Sr O V O O O Sr Sr O O O V O Sr O V O O O Sr O O Sn Sn O O O O Sn Sn O O O O Sn Sn O O O O Sn Sn O O O O Sn Sn O O O O Sn Sn O O O O Sn Sn O O O O Sn Sn O O O O Sn Sn O O O O Sn Sn O O O O Sn Sn O O O O Sn Sn O O O O Sn Sn O O O O Sn Sn O O", "substrate_atoms": 78, "positions_from_the_learned_potential_A": [[5.48, 0.01, 6.52], [4.23, 2.18, 6.95], [1.51, 2.73, 7.15], [5.21, 4.95, 6.76], [2.74, 1.61, 7.54], [2.98, 4.67, 8.8], [5.41, 3.41, 8.94], [2.88, 1.29, 9.21], [2.78, 4.83, 10.48], [1.4, 3.99, 11.01], [4.16, 4.08, 11.15], [5.51, 1.63, 10.98], [2.79, 1.61, 11.62], [0.0, 3.22, 13.04], [1.4, 0.81, 13.64], [4.18, 0.81, 13.64], [2.79, 3.22, 13.64], [2.79, 4.83, 14.22], [5.58, 3.22, 15.45], [2.79, 1.61, 15.69], [2.79, 4.83, 15.92], [5.58, 3.22, 17.15], [4.18, 2.42, 17.73], [1.4, 2.42, 17.73], [2.79, 0.0, 17.73], [2.79, 4.83, 18.33], [2.79, 1.61, 19.75], [1.53, 3.92, 20.44], [4.35, 4.3, 20.48], [5.47, 1.67, 20.16], [0.05, 3.2, 20.91], [3.1, 1.32, 22.07], [5.44, 0.18, 22.49], [0.07, 2.82, 22.53], [2.83, 1.77, 23.7], [1.45, 0.96, 24.27], [4.14, 1.1, 24.55], [2.64, 3.42, 24.02], [0.18, 3.13, 24.97], [2.69, 4.84, 6.52], [1.45, 7.01, 6.95], [4.3, 7.56, 7.15], [2.42, 0.12, 6.76], [5.53, 6.44, 7.54], [0.19, 9.51, 8.8], [2.62, 8.25, 8.94], [0.1, 6.12, 9.21], [5.57, 0.0, 10.48], [4.19, 8.82, 11.01], [1.37, 8.91, 11.15], [2.72, 6.47, 10.98], [5.58, 6.44, 11.62], [2.79, 8.05, 13.04], [4.18, 5.64, 13.64], [1.39, 5.64, 13.64], [5.58, 8.05, 13.64], [5.58, 9.66, 14.22], [2.79, 8.05, 15.45], [5.58, 6.44, 15.69], [5.58, 9.66, 15.92], [2.79, 8.05, 17.15], [1.39, 7.25, 17.73], [4.18, 7.25, 17.73], [0.0, 4.83, 17.73], [5.58, 9.66, 18.33], [0.0, 6.44, 19.75], [4.27, 8.67, 20.37], [1.44, 8.99, 20.49], [2.56, 6.49, 20.3], [2.78, 8.05, 20.97], [5.04, 5.39, 23.61], [2.9, 5.12, 22.43], [2.89, 7.77, 22.64], [5.22, 6.4, 24.96], [3.69, 6.49, 25.82], [0.75, 5.56, 25.98], [0.13, 7.9, 24.35], [2.74, 8.64, 25.03], [4.45, 1.44, 44.68], [1.66, 0.74, 44.68], [0.04, 0.05, 43.81], [2.83, 2.12, 43.81], [1.14, 3.2, 43.12], [3.92, 3.81, 43.12], [2.65, 1.39, 41.92], [5.43, 0.78, 41.92], [3.76, 9.51, 41.2], [0.97, 2.33, 41.2], [4.9, 3.2, 40.39], [2.11, 3.8, 40.39], [0.85, 1.39, 39.34], [3.65, 0.79, 39.34], [2.0, 9.54, 38.53], [4.79, 2.3, 38.53], [3.14, 3.2, 37.73], [0.35, 3.8, 37.72], [4.69, 1.39, 36.67], [1.9, 0.79, 36.68], [0.25, 9.54, 35.87], [3.04, 2.3, 35.87], [1.4, 3.2, 35.06], [4.19, 3.8, 35.06], [2.94, 1.39, 34.0], [0.16, 0.79, 34.01], [4.09, 9.54, 33.2], [1.3, 2.3, 33.2], [5.23, 3.2, 32.39], [2.44, 3.8, 32.39], [1.2, 1.39, 31.34], [3.99, 0.79, 31.34], [2.35, 9.55, 30.53], [5.13, 2.29, 30.54], [3.45, 3.22, 29.82], [0.66, 3.81, 29.74], [4.93, 1.38, 28.67], [2.14, 0.81, 28.66], [0.42, 9.41, 28.01], [3.23, 2.44, 27.98], [1.63, 3.08, 27.04], [4.5, 3.67, 27.04], [4.45, 6.27, 44.68], [1.66, 5.57, 44.68], [0.04, 4.88, 43.81], [2.83, 6.95, 43.81], [1.14, 8.03, 43.12], [3.92, 8.64, 43.12], [2.65, 6.23, 41.92], [5.43, 5.61, 41.92], [3.76, 4.68, 41.2], [0.97, 7.16, 41.2], [4.9, 8.03, 40.39], [2.11, 8.64, 40.39], [0.85, 6.22, 39.34], [3.65, 5.62, 39.34], [2.0, 4.71, 38.53], [4.79, 7.13, 38.53], [3.14, 8.04, 37.73], [0.35, 8.63, 37.72], [4.69, 6.22, 36.67], [1.9, 5.62, 36.68], [0.25, 4.71, 35.87], [3.04, 7.13, 35.87], [1.4, 8.04, 35.06], [4.19, 8.63, 35.06], [2.94, 6.22, 34.0], [0.16, 5.62, 34.01], [4.09, 4.71, 33.2], [1.3, 7.13, 33.2], [5.23, 8.04, 32.39], [2.44, 8.63, 32.39], [1.17, 6.21, 31.34], [3.96, 5.62, 31.35], [2.3, 4.74, 30.53], [5.09, 7.1, 30.54], [3.44, 8.02, 29.74], [0.65, 8.64, 29.85], [5.0, 6.23, 28.63], [2.22, 5.59, 28.61], [0.52, 4.65, 27.84], [3.32, 7.17, 27.83], [1.68, 8.13, 27.11], [4.4, 8.77, 27.08]], "relaxed_positions_A": [[5.48, 0.01, 6.52], [4.23, 2.18, 6.95], [1.51, 2.73, 7.15], [5.21, 4.95, 6.76], [2.74, 1.61, 7.54], [2.98, 4.67, 8.8], [5.41, 3.41, 8.94], [2.88, 1.29, 9.21], [2.78, 4.83, 10.48], [1.4, 3.99, 11.01], [4.16, 4.08, 11.15], [5.51, 1.63, 10.98], [2.79, 1.61, 11.62], [0.0, 3.22, 13.04], [1.4, 0.81, 13.64], [4.18, 0.81, 13.64], [2.79, 3.22, 13.64], [2.79, 4.83, 14.22], [5.58, 3.22, 15.45], [2.79, 1.61, 15.69], [2.79, 4.83, 15.92], [5.58, 3.22, 17.15], [4.18, 2.42, 17.73], [1.4, 2.42, 17.73], [2.79, 0.0, 17.73], [2.79, 4.83, 18.33], [2.79, 1.61, 19.75], [1.55, 3.89, 20.42], [4.37, 4.31, 20.47], [5.45, 1.66, 20.15], [0.05, 3.19, 20.9], [3.08, 1.32, 22.07], [5.46, 0.18, 22.49], [0.07, 2.83, 22.52], [2.83, 1.77, 23.71], [1.44, 0.97, 24.29], [4.14, 1.1, 24.55], [2.64, 3.41, 24.03], [0.17, 3.14, 24.97], [2.69, 4.84, 6.52], [1.45, 7.01, 6.95], [4.3, 7.56, 7.15], [2.42, 0.12, 6.76], [5.53, 6.44, 7.54], [0.19, 9.51, 8.8], [2.62, 8.25, 8.94], [0.1, 6.12, 9.21], [5.57, 0.0, 10.48], [4.19, 8.82, 11.01], [1.37, 8.91, 11.15], [2.72, 6.47, 10.98], [5.58, 6.44, 11.62], [2.79, 8.05, 13.04], [4.18, 5.64, 13.64], [1.39, 5.64, 13.64], [5.58, 8.05, 13.64], [5.58, 9.66, 14.22], [2.79, 8.05, 15.45], [5.58, 6.44, 15.69], [5.58, 9.66, 15.92], [2.79, 8.05, 17.15], [1.39, 7.25, 17.73], [4.18, 7.25, 17.73], [0.0, 4.83, 17.73], [5.58, 9.66, 18.33], [0.0, 6.44, 19.75], [4.28, 8.64, 20.38], [1.45, 9.0, 20.47], [2.54, 6.48, 20.29], [2.78, 8.05, 20.96], [5.05, 5.4, 23.59], [2.9, 5.1, 22.43], [2.87, 7.77, 22.63], [5.22, 6.41, 24.94], [3.7, 6.49, 25.81], [0.75, 5.56, 25.97], [0.14, 7.91, 24.34], [2.72, 8.63, 25.03], [4.45, 1.44, 44.67], [1.66, 0.74, 44.67], [0.04, 0.05, 43.81], [2.83, 2.13, 43.8], [1.13, 3.2, 43.12], [3.92, 3.81, 43.12], [2.64, 1.4, 41.91], [5.43, 0.79, 41.92], [3.76, 9.51, 41.2], [0.97, 2.33, 41.2], [4.9, 3.21, 40.39], [2.1, 3.81, 40.39], [0.85, 1.39, 39.34], [3.64, 0.79, 39.34], [2.0, 9.55, 38.53], [4.78, 2.3, 38.53], [3.14, 3.21, 37.72], [0.35, 3.8, 37.72], [4.68, 1.39, 36.67], [1.9, 0.79, 36.67], [0.25, 9.55, 35.86], [3.04, 2.3, 35.86], [1.4, 3.21, 35.05], [4.18, 3.8, 35.05], [2.94, 1.39, 34.0], [0.16, 0.79, 34.0], [4.09, 9.55, 33.19], [1.3, 2.3, 33.19], [5.23, 3.21, 32.39], [2.44, 3.8, 32.38], [1.2, 1.39, 31.33], [3.99, 0.79, 31.34], [2.35, 9.55, 30.53], [5.13, 2.29, 30.53], [3.45, 3.22, 29.81], [0.66, 3.81, 29.74], [4.92, 1.38, 28.66], [2.13, 0.81, 28.65], [0.42, 9.41, 28.0], [3.23, 2.44, 27.97], [1.62, 3.08, 27.04], [4.5, 3.67, 27.04], [4.45, 6.27, 44.67], [1.66, 5.57, 44.67], [0.04, 4.88, 43.81], [2.83, 6.96, 43.8], [1.13, 8.03, 43.12], [3.92, 8.65, 43.12], [2.64, 6.23, 41.91], [5.43, 5.62, 41.92], [3.76, 4.68, 41.2], [0.97, 7.16, 41.2], [4.9, 8.04, 40.39], [2.1, 8.64, 40.39], [0.85, 6.22, 39.34], [3.64, 5.62, 39.34], [2.0, 4.71, 38.53], [4.78, 7.13, 38.53], [3.14, 8.04, 37.72], [0.35, 8.63, 37.72], [4.68, 6.22, 36.67], [1.9, 5.62, 36.67], [0.25, 4.71, 35.86], [3.04, 7.13, 35.86], [1.4, 8.04, 35.05], [4.18, 8.63, 35.05], [2.94, 6.22, 34.0], [0.16, 5.62, 34.0], [4.09, 4.71, 33.19], [1.3, 7.13, 33.19], [5.23, 8.04, 32.39], [2.44, 8.63, 32.38], [1.17, 6.22, 31.34], [3.96, 5.62, 31.34], [2.3, 4.74, 30.53], [5.08, 7.1, 30.54], [3.44, 8.02, 29.74], [0.65, 8.63, 29.84], [5.0, 6.23, 28.63], [2.23, 5.59, 28.61], [0.52, 4.65, 27.84], [3.32, 7.17, 27.83], [1.68, 8.13, 27.12], [4.39, 8.77, 27.08]], "largest_force_eV_per_A": 0.037}, "notes_on_the_results": {"warnings": ["The joined cell has rearranged, moving an atom of O in Sr₃V₂O₈ by 1.8 Å, and another search could end elsewhere."]}, "run_times": ["structure search with the learned potential PET-MAD and D3 (162 atoms): 497 s on 16 vCPUs (AMD EPYC).", "r²SCAN+rVV10 potentials and edges of a bulk crystal in our DFT code, 2 runs (6 to 13 atoms): 6 to 11 s each on 16 vCPUs (AMD EPYC, Intel Xeon).", "HSE06 band edges of a bulk crystal in our DFT code, 2 runs (6 to 13 atoms): 5 to 22 s each on 16 vCPUs (AMD EPYC).", "r²SCAN+rVV10 relaxation of a slab in our DFT code, 3 runs (78 to 162 atoms): 44 to 179 s each on 16 vCPUs (AMD EPYC).", "r²SCAN+rVV10 single point of a slab in our DFT code, 3 runs (78 to 162 atoms): 21 to 101 s each on 16 vCPUs (AMD EPYC, Intel Xeon)."]}